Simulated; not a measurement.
{"formula": "Eu3Ir2H12", "space_group": "P-3m1", "property": "magnetic ground state among collinear orders", "method": {"name": "r²SCAN", "program": "dft", "known_error": "On compounds whose moments are Eu's in our tests, it told rightly whether a magnet has a net moment or is an antiferromagnet in 40 of 65, gave a net moment to 25 of the 51 antiferromagnets, and gave moments to all 6 that have no magnetic order. Its competing phases and elements may have used any of our builds. Put on one zero, their energies agreed within 0.13 meV per atom in nine of ten, but about one magnetic run in fifty ended in another state."}, "notes": ["The moments are spins alone, and a site's is that within a sphere whose radius is about 0.4 of its atom's shortest bond.", "A label such as Eu1 counts that element's sites, in the structure's order.", "The values with spin–orbit coupling rest on a further run, with no atom moved and the spins started along c. All the others leave it out.", "r²SCAN can make the volume of a compound of divalent Eu 5% too small.", "r²SCAN puts europium's filled 4f states too high, so the real gap may be much wider than r²SCAN's.", "The ground state's two gaps alone don't show whether spin–orbit coupling has inverted the bands.", "With spin–orbit coupling a gap in r²SCAN is usually too narrow, unless the bands are inverted, so it needn't be nearer the real one than the gap without."], "caution": "Some of these results are doubtful; see the notes after them.", "values": {"magnetic_order": "ferromagnetic", "kind_of_order_is_decided_in_this_method": true, "net_moment_μB_per_formula_unit": 21.0, "magnetisation_T": 1.29, "site_moments_μB": {"Eu1": 6.86, "Eu2": 6.71}, "with_spin_orbit": {"sizes_of_spin_moments_μB": {"Eu": {"from": 6.67, "to": 6.83}}, "net_spin_moment_μB_per_formula_unit": 20.94}, "without_it_on_the_same_k_points": {"sizes_of_spin_moments_μB": {"Eu": {"from": 6.71, "to": 6.86}}, "net_spin_moment_μB_per_formula_unit": 21.0}, "list_of_orders": [{"order": "parallel spins", "energy_meV_per_magnetic_atom": 0}, {"order": "spins opposed in 1/6 of the Eu2–Eu2 pairs at 3.75 Å and 1/6 of the Eu1–Eu2 pairs at 4.25 Å", "energy_meV_per_magnetic_atom": 5.0}, {"order": "spins opposed in all of the Eu2–Eu2 pairs at 3.75 Å and none of the Eu1–Eu2 pairs at 4.25 Å", "energy_meV_per_magnetic_atom": 8.0}]}, "structure": {"cell": {"a": 5.1, "c": 8.442}, "sites": [["Eu", "1a", 0, 0, 0], ["Eu", "2d", "1/3", "2/3", 0.3625], ["Ir", "2d", "1/3", "2/3", 0.7522], ["H", "6i", 0.1771, 0.8229, 0.6387], ["H", "6i", 0.4848, 0.5152, 0.8696]], "relaxed_in": "r²SCAN", "starting_structure": "a guess, made by putting other elements into another crystal's structure, and relaxing or resizing it with learned potentials"}, "ground_state": {"method": "r²SCAN", "program": "dft", "energy_above_hull_meV_per_atom": 0}, "notes_on_the_results": {"notes": ["By their coarse meshes of k-points, the list's energies can be several meV off.", "This is the lowest state found from ten collinear starts. The list's distances and energies, per Eu, are from rougher runs with fewer k-points, on the structure relaxed from parallel spins. With the full k-points, and relaxed only where that promised a gain, the best other state of short period (spins opposed in all of the Eu2–Eu2 pairs at 3.75 Å and none of Eu1–Eu2 at 4.25 Å) lies 8.0 meV per Eu higher. An order that turns over less often, as with two layers up and two down, or unevenly, as with one spin in four, lies closer to parallel spins, at +5.0 meV per Eu with the full k-points, but isn't counted as the best other state. The list leaves out further states, from +9.2 up."]}}